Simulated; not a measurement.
{"formula": "FrP5", "space_group": "Pmc2_1", "property": "orbital make-up of the electronic states", "method": {"name": "r²SCAN+rVV10, with Löwdin's projections of the states", "program": "our DFT code", "known_error": "In our tests on 61 crystals, our DFT code and VASP agreed within 0.05 eV on a centre and 1 point on a share nine times in ten, but another choice of orbitals often changes a share by 10 to 60% of itself, and typically moves a centre by 0.1 eV, or by 0.3 for an early metal's d and 0.7 for a metal's p."}, "notes": ["Our DFT code projects the states on free atoms' orbitals, made orthogonal by Löwdin's method, and our own script averages over energy, so counts and shares are approximate.", "A shell's centre is the mean energy of the middle 80% of its filled states, over all its element's atoms, and its marks are the means around their 10% and 90% points. Its count includes its share of the bonds, so a formally empty shell has one too.", "Energies are from the valence-band top, and states are counted down to −17 eV. A shell may have gaps between its marks, so its centre is a mean and needn't be a level. Weight in a distant band can pull a mark far out, and the centre too.", "The shares of the highest filled and the lowest empty state are means over any states that are degenerate with them. Those within 0.3 eV can differ, since a flatter band nearby can outweigh that state.", "The rest of the states lies in shells that aren't named, such as most elements' outer s, or in no orbital, as between the atoms. Most metals' empty p shells aren't projected on, so their neighbours' counts and shares take in part of that weight.", "The values leave out spin–orbit coupling.", "The remaining notes are on the crystal's structure and ground state.", "Rough estimates, from structures that learned potentials relaxed, put some other structures of this formula higher, and DFT didn't calculate them.", "Nearly all the compounds of Fr from which the hull is built are copies of like elements' compounds, so a missing competing phase is likelier than usual.", "The gap in r²SCAN+rVV10 is typically 20 to 30% too narrow, by our tests."], "values": {"filled_shells": {"P 3p": {"electrons_per_atom": 3.5, "centre_eV": -3.41, "lower_mark_eV": -9.5, "upper_mark_eV": -0.4}}, "shares_within_0.3_eV_of_the_valence_band_top_percent": {"P 3p": 91, "the rest": 9}, "shares_within_0.3_eV_of_the_conduction_band_bottom_percent": {"P 3p": 73, "the rest": 27}, "shares_of_the_highest_filled_state_percent": {"P 3p": 95, "the rest": 5}, "shares_of_the_lowest_empty_state_percent": {"P 3p": 77, "the rest": 23}}, "structure": {"cell": {"a": 6.574, "b": 7.991, "c": 12.542}, "sites": [["Fr", "2a", 0, 0.0044, 0], ["Fr", "2b", 0.5, 0.1619, 0.3309], ["P", "2a", 0, 0.3641, 0.2739], ["P", "2a", 0, 0.3776, 0.8228], ["P", "2a", 0, 0.4108, 0.1057], ["P", "2b", 0.5, 0.2363, 0.9692], ["P", "2b", 0.5, 0.3841, 0.8221], ["P", "2b", 0.5, 0.412, 0.0984], ["P", "4c", 0.2459, 0.4053, 0.5742], ["P", "4c", 0.2492, 0.26, 0.7298]], "relaxed_in": "r²SCAN+rVV10", "starting_structure": "a guess, made by putting other elements into another crystal's structure, with its cell estimated from like compounds, by learned potentials and a fit to DFT's volumes"}, "ground_state": {"method": "r²SCAN+rVV10", "program": "our DFT code", "energy_above_hull_meV_per_atom": 1, "magnetic_order": "none"}, "run_times": {"this_property": ["Our DFT code, r²SCAN+rVV10 single point with density of states (24 atoms, 48 k-points, 315-point k-mesh for the density of states): 2.3 min on 16 vCPUs (Intel Xeon)."]}}